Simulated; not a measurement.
{"material": "P-43n Ag₃PO₄(110) on Pm-3m BaZrO₃(110)", "family": "junctions of semiconductors and insulators", "design": {"substrate": "BaZrO3", "film": "Ag3PO4", "fit": 1}, "method": "One abrupt interface between two stoichiometric slabs in vacuum, at 0 K, with the film strained to the substrate. Indices are on the axes of each space group's standard setting. Each crystal was relaxed beforehand in r²SCAN+rVV10 in VASP. The learned potential PET-MAD ranked its faces and endings, and with D3 chose the arrangement, and but for magnetic metals and some other magnets set the film's thinning and inner displacements and each slab's far face, which DFT holds as they are. r²SCAN+rVV10 in our DFT code (PAW, 480 eV, dipole correction) relaxed up to 6 Å on each side of the interface, and the same atoms of each slab alone, for up to three pairs of endings. The values are those of the pair with the highest work of separation less the cost of its two cuts, which is the potential's less what the bare slabs gain in DFT. Band edges are those of the unstrained bulk crystals in HSE06, plus any spin–orbit shift from r²SCAN in VASP, lined up by the atoms' potentials in each slab's middle, and followed to the interface along any field there.", "check_against_measurements": {"summary": "The valence offsets were compared with published measurements on 103 pairs, whatever face was measured, and the conduction offsets on 40, many of them derived from measured gaps. They were 0.91 and 0.93 eV off (root mean square). Half of the valence offsets were within 0.38 eV, but 19 missed by over 1 eV, and the worst by 3.9 eV. Sorted afterwards, those with a face that is said to be made neutral by a partly filled plane, or with a warning of a field, did no better than predicting no change, and those with a gap of over 6 eV were about 1.2 eV off. The work and the dipole are unchecked. About a fifth of the library was added after this comparison: most of its magnets, ordered alloys and semimetals, every crystal of over 24 atoms, and those with Pr, Nd or a noble gas.", "properties": {"valence offset": {"bar": "missed, with a mean error in a change of 0.92 eV, against a bar of 0.35 and 1.76 for predicting no change", "least_change_taken_as_resolved": "0.95 eV"}, "conduction offset": {"bar": "missed, with a mean error in a change of 0.70 eV, against a bar of 0.35 and 1.42 for predicting no change", "least_change_taken_as_resolved": "0.95 eV"}}}, "warnings": ["Nothing tests how far the two crystals would react in time, or whether this interface could be grown. Other faces, endings or oxygen contents can give very different values."], "caution": "Some of these results are doubtful; see the notes after them.", "substrate": {"formula": "BaZrO3", "space_group": "Pm-3m", "lattice_lengths_A": [4.195, 4.195, 4.195], "face": "(110)", "cells_in_the_ending": 1, "outer_planes_before_relaxing": "O, BaZrO at 1.5 Å, O₂ at 3.0 Å (the cut goes through a plane of O₂, and leaves it partly filled, with O)", "on_the_relaxed_bare_face": "each element's outermost atom lies at a depth of 0.0 Å for O, 1.0 Å for Ba and 1.1 Å for Zr", "hse06_gap_eV": 4.68, "r2scan_rvv10_gap_without_spin_orbit_coupling_eV": 3.74, "spin_orbit_coupling_included": true, "bare_ionisation_energy_eV": 7.01, "bare_electron_affinity_eV": 2.33}, "film": {"formula": "Ag3PO4", "space_group": "P-43n", "lattice_lengths_A": [5.982, 5.982, 5.982], "face": "(110)", "cells_in_the_ending": 1, "outer_planes_before_relaxing": "Ag, Ag₂O₂ at 1.0 Å, P₂O₄ at 2.1 Å (the cut goes through a plane of Ag₂, and leaves it partly filled, with Ag)", "on_the_relaxed_bare_face": "each element's outermost atom lies at a depth of 0.0 Å for Ag, 0.2 Å for O and 1.3 Å for P", "note": "The lattice lengths are the unstrained crystal's, and the bare levels the strained film's.", "hse06_gap_eV": 1.77, "r2scan_rvv10_gap_without_spin_orbit_coupling_eV": 0.56, "spin_orbit_coupling_included": true, "bare_ionisation_energy_eV": 6.34, "bare_electron_affinity_eV": 4.58}, "fit": "1 cell of Ag₃PO₄(110) on 2 of BaZrO₃(110), with [001] along [1-10], in 49.8 Å² and 166 atoms; the film is strained by −0.8% and −0.8% in the plane and +1.5% along its normal", "values": {"valence_offset_eV": 0.2, "conduction_offset_eV": -2.71, "work_of_separation_J_per_m2": 1.52, "shortest_distance_across_A": 2.07, "interface_dipole_eV": -0.46, "alignment": "straddling (type I), with the lower conduction edge in Ag₃PO₄ and the higher valence edge in Ag₃PO₄"}, "standard_errors": {}, "definitions": {"valence_offset_eV": "The film's valence edge less the substrate's.", "conduction_offset_eV": "The film's conduction edge less the substrate's.", "work_of_separation_J_per_m2": "The energy to part the interface into two relaxed slabs, with the film still strained.", "shortest_distance_across_A": "The shortest distance between an atom of the substrate and one of the film.", "interface_dipole_eV": "How far joining raises the film's levels against the substrate's, from where a common vacuum level puts them."}, "search": ["the learned potential PET-MAD, with D3's dispersion, relaxed 32 placings, and has a work of separation of 1.56 J/m² for this one", "BaZrO₃ ends, before relaxing and in one cell of its face, in O, BaZrO at 1.5 Å, O₂ at 3.0 Å (the cut goes through a plane of O₂, and leaves it partly filled, with O)", "Ag₃PO₄ ends, before relaxing and in one cell of its face, in Ag, Ag₂O₂ at 1.0 Å, P₂O₄ at 2.1 Å (the cut goes through a plane of Ag₂, and leaves it partly filled, with Ag)"], "other_endings": [], "bonding": "shortest distance across 2.07 Å (Ag–O, the film's atom first); contacts within 1.17 times their covalent radii and 0.7 Å of both atoms' shortest: Ag–O 6.0 per nm² at 2.07–2.28 Å, O–Zr 4.0 per nm² at 2.28–2.32 Å, O–Ba 4.0 per nm² at 2.88–3.00 Å", "structure": {"cell_A": [[0.0, 5.932, 0.0], [-8.389, 0.0, 0.0], [0.0, 0.0, 60.48]], "symbols": "O Ba Zr O O O Ba Zr O O O Ba Zr O O O Ba Zr O O O Ba Zr O O O Ba Zr O O O Ba Zr O O O Ba Zr O O O Ba Zr O O O Ba Zr O O O Ba Zr O O O Ba Zr O O O Ba Zr O O O Ba Zr O O Ag O O Ag Ag P P O O O O Ag Ag O O Ag Ag O O Ag Ag P P O O O O Ag Ag O O Ag Ag O O Ag Ag P P O O O O Ag Ag O O Ag Ag O O Ag Ag P P O O O O Ag Ag O O Ag Ag O O Ag Ag P P O O O O Ag Ag O O Ag Ag O O Ag Ag P P O O O O Ag Ag O O Ag", "substrate_atoms": 70, "positions_from_the_learned_potential_A": [[-2.09, 4.79, 7.55], [-4.19, 0.05, 8.55], [-2.1, 3.19, 8.62], [-4.19, 2.8, 8.49], [-2.1, 1.33, 9.94], [-2.1, 4.26, 10.27], [-4.19, 2.97, 11.6], [-2.1, 0.04, 11.55], [-4.19, 5.91, 11.55], [-2.1, 4.45, 13.05], [-2.1, 1.48, 13.05], [-4.19, 0.0, 14.53], [-2.1, 2.97, 14.53], [-4.19, 2.97, 14.53], [-2.1, 1.48, 16.01], [-2.1, 4.45, 16.01], [-4.19, 2.97, 17.5], [-2.1, 0.0, 17.5], [-4.19, 0.0, 17.5], [-2.1, 4.45, 18.98], [-2.1, 1.48, 18.98], [-4.19, 0.0, 20.46], [-2.1, 2.97, 20.46], [-4.19, 2.97, 20.46], [-2.1, 1.48, 21.95], [-2.1, 4.45, 21.95], [-4.19, 2.97, 23.43], [-2.11, 0.01, 23.48], [-4.19, 0.01, 23.38], [-2.14, 4.26, 24.74], [-2.13, 1.34, 25.09], [-4.24, 0.15, 26.57], [-2.1, 3.12, 26.41], [-4.2, 2.9, 26.39], [-2.08, 4.83, 27.41], [-6.29, 4.79, 7.55], [-8.39, 0.05, 8.55], [-6.29, 3.19, 8.62], [-8.39, 2.8, 8.49], [-6.29, 1.33, 9.94], [-6.29, 4.26, 10.27], [-8.39, 2.97, 11.6], [-6.29, 0.04, 11.55], [-8.39, 5.91, 11.55], [-6.29, 4.45, 13.05], [-6.29, 1.48, 13.05], [0.0, 0.0, 14.53], [-6.29, 2.97, 14.53], [0.0, 2.97, 14.53], [-6.29, 1.48, 16.01], [-6.29, 4.45, 16.01], [0.0, 2.97, 17.5], [-6.29, 0.0, 17.5], [0.0, 0.0, 17.5], [-6.29, 4.45, 18.98], [-6.29, 1.48, 18.98], [0.0, 0.0, 20.46], [-6.29, 2.97, 20.46], [0.0, 2.97, 20.46], [-6.29, 1.48, 21.95], [-6.29, 4.45, 21.95], [-0.02, 2.99, 23.42], [-6.28, 0.01, 23.44], [-0.0, 0.0, 23.45], [-6.26, 4.32, 24.76], [-6.26, 1.38, 24.99], [-8.36, 0.13, 26.43], [-6.3, 3.05, 26.33], [-0.02, 2.92, 26.24], [-6.3, 4.63, 27.56], [-4.34, 3.01, 52.93], [-6.65, 2.46, 52.65], [-2.87, 4.95, 52.72], [-1.72, 3.16, 52.14], [-7.6, 0.5, 52.3], [-6.92, 3.41, 51.46], [-2.78, 0.14, 51.67], [-4.04, 1.03, 51.68], [-1.53, 1.03, 51.9], [-8.11, 4.36, 51.73], [-5.67, 4.27, 51.16], [-5.7, 0.6, 50.22], [-3.98, 3.28, 50.12], [-7.22, 2.53, 50.2], [-2.65, 5.42, 50.24], [-0.81, 2.31, 49.4], [-0.59, 5.31, 49.43], [-2.78, 2.46, 48.43], [-6.96, 5.47, 48.45], [-6.08, 3.33, 48.2], [-3.69, 0.32, 48.27], [-2.77, 3.38, 47.16], [-6.97, 0.41, 47.16], [-8.23, 1.31, 47.17], [-5.7, 1.3, 47.16], [-4.03, 4.27, 47.15], [-1.5, 4.27, 47.17], [-1.73, 0.39, 46.07], [-7.99, 3.36, 46.08], [-2.76, 2.48, 45.9], [-6.97, 5.45, 45.9], [-4.87, 1.9, 45.02], [-4.87, 4.87, 45.02], [-6.97, 2.49, 44.13], [-2.77, 5.45, 44.13], [-1.72, 3.36, 43.97], [-8.0, 0.39, 43.96], [-6.96, 3.38, 42.87], [-2.77, 0.41, 42.87], [-4.03, 1.31, 42.88], [-1.5, 1.3, 42.86], [-8.23, 4.27, 42.86], [-5.7, 4.27, 42.88], [-5.92, 0.39, 41.78], [-3.8, 3.36, 41.78], [-6.96, 2.48, 41.61], [-2.77, 5.45, 41.6], [-0.67, 1.9, 40.73], [-0.67, 4.87, 40.72], [-2.77, 2.49, 39.84], [-6.96, 5.45, 39.84], [-5.92, 3.36, 39.67], [-3.8, 0.39, 39.67], [-2.77, 3.38, 38.58], [-6.97, 0.41, 38.58], [-8.23, 1.31, 38.59], [-5.7, 1.3, 38.57], [-4.03, 4.27, 38.57], [-1.5, 4.27, 38.58], [-1.73, 0.39, 37.48], [-7.99, 3.36, 37.49], [-2.76, 2.48, 37.31], [-6.97, 5.45, 37.31], [-4.87, 1.9, 36.43], [-4.87, 4.87, 36.43], [-6.97, 2.49, 35.55], [-2.77, 5.45, 35.55], [-1.72, 3.36, 35.38], [-8.0, 0.39, 35.37], [-6.96, 3.38, 34.28], [-2.77, 0.41, 34.28], [-4.03, 1.31, 34.3], [-1.5, 1.3, 34.28], [-8.23, 4.27, 34.27], [-5.7, 4.27, 34.29], [-5.98, 0.39, 33.34], [-4.28, 2.97, 32.5], [-6.92, 2.52, 32.99], [-2.84, 5.37, 33.07], [-0.0, 0.95, 32.07], [-1.01, 4.25, 32.28], [-1.96, 1.03, 30.82], [-7.29, 0.27, 30.03], [-6.62, 4.44, 31.36], [-4.05, 5.86, 31.36], [-1.99, 2.33, 29.98], [-6.16, 1.18, 29.48], [-6.02, 2.41, 30.36], [-4.8, 0.43, 29.43], [-3.17, 3.18, 30.49], [-0.68, 3.07, 30.4], [-1.84, 5.31, 29.42], [-7.83, 3.91, 28.87], [-2.02, 2.07, 28.47], [-6.48, 1.56, 28.0], [-4.69, 3.92, 29.01]], "relaxed_positions_A": [[-2.09, 4.79, 7.55], [-4.19, 0.05, 8.55], [-2.1, 3.19, 8.62], [-4.19, 2.8, 8.49], [-2.1, 1.33, 9.94], [-2.1, 4.26, 10.27], [-4.19, 2.97, 11.6], [-2.1, 0.04, 11.55], [-4.19, 5.91, 11.55], [-2.1, 4.45, 13.05], [-2.1, 1.48, 13.05], [-4.19, 0.0, 14.53], [-2.1, 2.97, 14.53], [-4.19, 2.97, 14.53], [-2.1, 1.48, 16.01], [-2.1, 4.45, 16.01], [-4.19, 2.97, 17.5], [-2.1, 0.0, 17.5], [-4.19, 0.0, 17.5], [-2.1, 4.45, 18.98], [-2.1, 1.48, 18.98], [-4.19, 0.0, 20.46], [-2.1, 2.97, 20.46], [-4.19, 2.97, 20.46], [-2.1, 1.48, 21.95], [-2.1, 4.45, 21.95], [-4.18, 2.97, 23.41], [-2.11, 0.01, 23.46], [-4.2, 0.02, 23.41], [-2.14, 4.27, 24.74], [-2.12, 1.34, 25.09], [-4.24, 0.11, 26.51], [-2.1, 3.1, 26.4], [-4.2, 2.88, 26.42], [-2.08, 4.82, 27.4], [-6.29, 4.79, 7.55], [-8.39, 0.05, 8.55], [-6.29, 3.19, 8.62], [-8.39, 2.8, 8.49], [-6.29, 1.33, 9.94], [-6.29, 4.26, 10.27], [-8.39, 2.97, 11.6], [-6.29, 0.04, 11.55], [-8.39, 5.91, 11.55], [-6.29, 4.45, 13.05], [-6.29, 1.48, 13.05], [0.0, 0.0, 14.53], [-6.29, 2.97, 14.53], [0.0, 2.97, 14.53], [-6.29, 1.48, 16.01], [-6.29, 4.45, 16.01], [0.0, 2.97, 17.5], [-6.29, 0.0, 17.5], [0.0, 0.0, 17.5], [-6.29, 4.45, 18.98], [-6.29, 1.48, 18.98], [0.0, 0.0, 20.46], [-6.29, 2.97, 20.46], [0.0, 2.97, 20.46], [-6.29, 1.48, 21.95], [-6.29, 4.45, 21.95], [-0.02, 2.98, 23.4], [-6.28, 0.0, 23.42], [-0.0, 0.01, 23.46], [-6.26, 4.32, 24.77], [-6.27, 1.37, 25.0], [-8.35, 0.11, 26.39], [-6.3, 3.03, 26.32], [-0.02, 2.92, 26.26], [-6.29, 4.63, 27.56], [-4.32, 3.05, 52.92], [-6.63, 2.5, 52.64], [-2.85, 4.99, 52.71], [-1.7, 3.2, 52.13], [-7.58, 0.54, 52.29], [-6.9, 3.44, 51.45], [-2.76, 0.18, 51.66], [-4.03, 1.07, 51.67], [-1.51, 1.06, 51.89], [-8.09, 4.39, 51.72], [-5.66, 4.31, 51.15], [-5.69, 0.63, 50.21], [-3.96, 3.32, 50.11], [-7.21, 2.56, 50.19], [-2.63, 5.45, 50.23], [-0.8, 2.35, 49.39], [-0.58, 5.35, 49.42], [-2.76, 2.5, 48.42], [-6.94, 5.5, 48.44], [-6.07, 3.37, 48.19], [-3.68, 0.36, 48.26], [-2.75, 3.42, 47.15], [-6.95, 0.45, 47.16], [-8.21, 1.35, 47.17], [-5.68, 1.34, 47.15], [-4.02, 4.31, 47.14], [-1.49, 4.3, 47.16], [-1.71, 0.43, 46.06], [-7.98, 3.4, 46.07], [-2.75, 2.52, 45.89], [-6.95, 5.49, 45.89], [-4.85, 1.94, 45.01], [-4.85, 4.91, 45.01], [-6.95, 2.52, 44.13], [-2.75, 5.49, 44.13], [-1.71, 3.4, 43.96], [-7.98, 0.43, 43.95], [-6.95, 3.42, 42.86], [-2.75, 0.45, 42.86], [-4.02, 1.35, 42.87], [-1.49, 1.34, 42.85], [-8.21, 4.31, 42.85], [-5.68, 4.3, 42.87], [-5.91, 0.43, 41.77], [-3.78, 3.4, 41.77], [-6.94, 2.52, 41.6], [-2.76, 5.49, 41.6], [-0.66, 1.94, 40.72], [-0.66, 4.91, 40.71], [-2.75, 2.52, 39.83], [-6.94, 5.49, 39.83], [-5.9, 3.4, 39.66], [-3.79, 0.43, 39.66], [-2.75, 3.42, 38.57], [-6.95, 0.45, 38.57], [-8.21, 1.35, 38.58], [-5.68, 1.34, 38.56], [-4.02, 4.31, 38.56], [-1.49, 4.3, 38.58], [-1.71, 0.43, 37.47], [-7.98, 3.4, 37.48], [-2.75, 2.52, 37.3], [-6.95, 5.49, 37.3], [-4.85, 1.94, 36.42], [-4.85, 4.91, 36.42], [-6.95, 2.52, 35.54], [-2.75, 5.49, 35.54], [-1.71, 3.4, 35.37], [-7.98, 0.43, 35.36], [-6.95, 3.42, 34.27], [-2.75, 0.45, 34.28], [-4.02, 1.35, 34.29], [-1.49, 1.34, 34.27], [-8.21, 4.31, 34.26], [-5.68, 4.3, 34.28], [-5.97, 0.41, 33.32], [-4.26, 2.83, 32.43], [-6.9, 2.54, 33.0], [-2.82, 5.41, 33.06], [-0.01, 1.0, 32.09], [-1.01, 4.26, 32.26], [-1.97, 1.04, 30.82], [-7.3, 0.28, 30.1], [-6.56, 4.4, 31.32], [-4.01, 5.83, 31.34], [-1.97, 2.35, 29.99], [-6.16, 1.16, 29.51], [-5.96, 2.38, 30.41], [-4.82, 0.38, 29.44], [-3.14, 3.23, 30.49], [-0.65, 3.07, 30.42], [-1.81, 5.36, 29.38], [-7.82, 3.91, 28.86], [-2.02, 2.09, 28.48], [-6.51, 1.56, 28.05], [-4.65, 3.86, 28.94]], "largest_force_eV_per_A": 0.024}, "notes_on_the_results": {"warnings": ["BaZrO₃'s bare levels, and so the dipole, are those of its partly filled plane, and may be far from a real surface's. So may the line-up, where the crystals hardly bond.", "Ag₃PO₄'s bare levels, and so the dipole, are those of its partly filled plane, and may be far from a real surface's. So may the line-up, where the crystals hardly bond.", "The joined cell has rearranged, moving an atom of O in Ag₃PO₄ by 2.5 Å, and another search could end elsewhere.", "Alone, the slab of Ag₃PO₄ has rearranged, moving an atom of Ag by 1.4 Å. Its bare levels are that slab's, and the work is measured against it."]}, "run_times": ["structure search with the learned potential PET-MAD and D3 (166 atoms): 1,037 s on 16 vCPUs (AMD EPYC).", "r²SCAN+rVV10 potentials and edges of a bulk crystal in our DFT code, 2 runs (5 to 16 atoms): 5 to 12 s each on 16 vCPUs (AMD EPYC, Intel Xeon).", "HSE06 band edges of a bulk crystal in our DFT code, 2 runs (5 to 16 atoms): 5 to 15 s each on 16 vCPUs (AMD EPYC).", "r²SCAN+rVV10 relaxation of a slab in our DFT code, 3 runs (70 to 166 atoms): 62 to 2,072 s each on 16 vCPUs (AMD EPYC, Intel Xeon).", "r²SCAN+rVV10 single point of a slab in our DFT code, 3 runs (70 to 166 atoms): 39 to 473 s each on 16 vCPUs (AMD EPYC)."]}